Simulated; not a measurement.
{"material": "Pnma SnSe(100) on P-4m2 AlInP₂(100) [zincblende (110)]", "family": "junctions of semiconductors and insulators", "design": {"substrate": "AlInP2", "film": "SnSe", "fit": 1}, "method": "One abrupt interface between two stoichiometric slabs in vacuum, at 0 K, with the film strained to the substrate. Indices are on the axes of each space group's standard setting. Each crystal was relaxed beforehand in r²SCAN+rVV10 in VASP. The learned potential PET-MAD ranked its faces and endings, and with D3 chose the arrangement, and but for magnetic metals and some other magnets set the film's thinning and inner displacements and each slab's far face, which DFT holds as they are. r²SCAN+rVV10 in our DFT code (PAW, 480 eV, dipole correction) relaxed up to 6 Å on each side of the interface, and the same atoms of each slab alone, for up to three pairs of endings. The values are those of the pair with the highest work of separation less the cost of its two cuts, which is the potential's less what the bare slabs gain in DFT. Band edges are those of the unstrained bulk crystals in HSE06, plus any spin–orbit shift from r²SCAN in VASP, lined up by the atoms' potentials in each slab's middle, and followed to the interface along any field there.", "check_against_measurements": {"summary": "The valence offsets were compared with published measurements on 103 pairs, whatever face was measured, and the conduction offsets on 40, many of them derived from measured gaps. They were 0.91 and 0.93 eV off (root mean square). Half of the valence offsets were within 0.38 eV, but 19 missed by over 1 eV, and the worst by 3.9 eV. Sorted afterwards, those with a face that is said to be made neutral by a partly filled plane, or with a warning of a field, did no better than predicting no change, and those with a gap of over 6 eV were about 1.2 eV off. The work and the dipole are unchecked. About a fifth of the library was added after this comparison: most of its magnets, ordered alloys and semimetals, every crystal of over 24 atoms, and those with Pr, Nd or a noble gas.", "properties": {"valence offset": {"bar": "missed, with a mean error in a change of 0.92 eV, against a bar of 0.35 and 1.76 for predicting no change", "least_change_taken_as_resolved": "0.95 eV"}, "conduction offset": {"bar": "missed, with a mean error in a change of 0.70 eV, against a bar of 0.35 and 1.42 for predicting no change", "least_change_taken_as_resolved": "0.95 eV"}}}, "warnings": ["Under this face, AlInP₂'s ordered cell has planes with unlike shares of In and Al, where a random alloy's are alike. So its bare levels and the values belong to this ordering and ending, and needn't be the alloy's.", "AlInP₂ is a small ordered cell, which stands for a crystal whose mixed atoms are usually disordered. Its gap and band edges may differ from a random one's by a few tenths of an eV.", "Nothing tests how far the two crystals would react in time, or whether this interface could be grown. Other faces, endings or oxygen contents can give very different values."], "substrate": {"formula": "AlInP2", "space_group": "P-4m2", "lattice_lengths_A": [4.0, 4.0, 5.688], "face": "(100)", "cells_in_the_ending": 1, "outer_planes_before_relaxing": "InP, AlP at 2.0 Å", "on_the_relaxed_bare_face": "each element's outermost atom lies at a depth of 0.0 Å for P, 0.6 Å for In and 2.1 Å for Al", "hse06_gap_eV": 2.19, "r2scan_rvv10_gap_without_spin_orbit_coupling_eV": 1.84, "spin_orbit_coupling_included": true, "bare_ionisation_energy_eV": 5.78, "bare_electron_affinity_eV": 3.59}, "film": {"formula": "SnSe", "space_group": "Pnma", "lattice_lengths_A": [11.486, 4.112, 4.608], "face": "(100)", "cells_in_the_ending": 1, "outer_planes_before_relaxing": "Sn, Se at 0.3 Å, Se at 2.7 Å", "on_the_relaxed_bare_face": "each element's outermost atom lies at a depth of 0.0 Å for Sn and 0.2 Å for Se", "note": "The lattice lengths are the unstrained crystal's, and the bare levels the strained film's.", "hse06_gap_eV": 0.98, "r2scan_rvv10_gap_without_spin_orbit_coupling_eV": 0.84, "spin_orbit_coupling_included": true, "bare_ionisation_energy_eV": 4.73, "bare_electron_affinity_eV": 3.74}, "fit": "6 cells of SnSe(100) on 5 of AlInP₂(100), with [02-1] along [02-1], in 113.7 Å² and 196 atoms; the film is strained by +4.8% and −4.5% in the plane and +0.4% along its normal", "values": {"valence_offset_eV": 0.55, "conduction_offset_eV": -0.66, "work_of_separation_J_per_m2": 0.41, "shortest_distance_across_A": 2.76, "interface_dipole_eV": -0.5, "alignment": "straddling (type I), with the lower conduction edge in SnSe and the higher valence edge in SnSe"}, "standard_errors": {"work_of_separation_J_per_m2": 0.01, "valence_offset_eV": 0.05, "conduction_offset_eV": 0.05, "interface_dipole_eV": 0.05, "shortest_distance_across_A": 0.14}, "definitions": {"valence_offset_eV": "The film's valence edge less the substrate's.", "conduction_offset_eV": "The film's conduction edge less the substrate's.", "work_of_separation_J_per_m2": "The energy to part the interface into two relaxed slabs, with the film still strained.", "shortest_distance_across_A": "The shortest distance between an atom of the substrate and one of the film.", "interface_dipole_eV": "How far joining raises the film's levels against the substrate's, from where a common vacuum level puts them.", "standard_errors": "Rough allowances for tied endings, a field in a slab, charge in r²SCAN's bands or a semimetal's gap on the k-mesh. They aren't statistical, and leave out the method's own error."}, "search": ["the learned potential PET-MAD, with D3's dispersion, relaxed 32 placings of 2 pairs of endings, and has a work of separation of 0.41 J/m² for this one", "AlInP₂ ends, before relaxing and in one cell of its face, in InP, AlP at 2.0 Å", "SnSe ends, before relaxing and in one cell of its face, in Sn, Se at 0.3 Å, Se at 2.7 Å", "AlInP₂'s indices are on its ordered cell's axes, and its (100) is the (110) face of its parent zincblende"], "other_endings": ["in the same DFT with AlInP₂ ending in AlP, InP at 2.0 Å, which ranks 0.01 J/m² behind: valence offset +0.64 eV, conduction offset −0.57 eV, dipole −0.59 eV and work of separation 0.40 J/m², with a bare ionisation energy of 5.96 eV for AlInP₂ and Se–Al nearest across (its joined cell's furthest atom, of Se, moved 1.03 Å)", "another pair of endings ties with the first, in this ranking or in the potential's alone, so its values could have come first"], "bonding": "shortest distance across 2.76 Å (Se–In, the film's atom first); contacts within 1.17 times their covalent radii and 0.7 Å of both atoms' shortest: Se–In 0.9 per nm² at 2.76 Å, Sn–P 0.9 per nm² at 2.87 Å, Sn–In 0.9 per nm² at 3.08 Å", "structure": {"cell_A": [[-7.999, 5.688, 0.0], [-4.0, -11.376, 0.0], [0.0, 0.0, 56.0]], "symbols": "Al P In P Al P In P Al P In P Al P In P Al P In P Al P In P Al P In P Al P In P Al P In P Al P In P Al P In P Al P In P Al P In P Al P In P Al P In P Al P In P Al P In P Al P In P Al P In P Al P In P Al P In P Al P In P Al P In P Al P In P Al P In P Sn Se Se Sn Sn Se Se Sn Sn Se Se Sn Sn Se Se Sn Sn Se Se Sn Sn Se Se Sn Sn Se Se Sn Sn Se Se Sn Sn Se Se Sn Sn Se Se Sn Sn Se Se Sn Sn Se Se Sn Sn Se Se Sn Sn Se Se Sn Sn Se Se Sn Sn Se Se Sn Sn Se Se Sn Sn Se Se Sn Sn Se Se Sn Sn Se Se Sn Sn Se Se Sn Sn Se Se Sn Sn Se Se Sn Sn Se Se Sn", "substrate_atoms": 100, "positions_from_the_learned_potential_A": [[-6.0, -3.21, 7.94], [-8.0, -4.24, 7.26], [-8.0, -5.67, 9.39], [-6.0, -1.52, 9.56], [-6.0, -2.86, 11.53], [-8.0, -4.16, 11.47], [-8.0, -5.69, 13.5], [-6.0, -1.55, 13.5], [-6.0, -2.84, 15.5], [-8.0, -4.14, 15.5], [-8.0, -5.69, 17.5], [-6.0, -1.55, 17.5], [-6.0, -2.84, 19.5], [-8.0, -4.14, 19.5], [-8.01, -5.68, 21.51], [-6.01, -1.55, 21.48], [-6.03, -2.81, 23.51], [-8.0, -4.15, 23.55], [-8.0, -5.94, 25.33], [-6.05, -1.7, 25.54], [-6.0, 2.47, 7.94], [-8.0, 1.45, 7.26], [-8.0, 0.02, 9.39], [-6.0, 4.16, 9.56], [-6.0, 2.83, 11.53], [-8.0, 1.53, 11.47], [-8.0, -0.0, 13.5], [-6.0, 4.14, 13.5], [-6.0, 2.84, 15.5], [-8.0, 1.55, 15.5], [-8.0, -0.0, 17.5], [-6.0, 4.14, 17.5], [-6.0, 2.84, 19.5], [-8.0, 1.55, 19.5], [-7.99, 0.02, 21.53], [-6.0, 4.12, 21.5], [-6.01, 2.85, 23.53], [-8.0, 1.55, 23.56], [-8.0, -0.09, 25.5], [-6.02, 4.0, 25.57], [-2.0, -3.21, 7.94], [-4.0, -4.24, 7.26], [-4.0, -5.67, 9.39], [-2.0, -1.52, 9.56], [-2.0, -2.86, 11.53], [-4.0, -4.16, 11.47], [-4.0, -5.69, 13.5], [-2.0, -1.55, 13.5], [-2.0, -2.84, 15.5], [-4.0, -4.14, 15.5], [-4.0, -5.69, 17.5], [-2.0, -1.55, 17.5], [-2.0, -2.84, 19.5], [-4.0, -4.14, 19.5], [-4.0, -5.68, 21.5], [-2.01, -1.56, 21.49], [-1.99, -2.84, 23.52], [-4.02, -4.11, 23.53], [-4.04, -5.96, 25.24], [-1.98, -1.7, 25.57], [-6.0, -8.9, 7.94], [-4.0, 1.45, 7.26], [-4.0, 0.02, 9.39], [-6.0, -7.21, 9.56], [-6.0, -8.55, 11.53], [-4.0, 1.53, 11.47], [-4.0, -0.0, 13.5], [-6.0, -7.24, 13.5], [-6.0, -8.53, 15.5], [-4.0, 1.55, 15.5], [-4.0, -0.0, 17.5], [-6.0, -7.24, 17.5], [-6.0, -8.53, 19.5], [-4.0, 1.55, 19.5], [-4.01, -0.0, 21.49], [-6.0, -7.23, 21.48], [-6.02, -8.53, 23.48], [-4.01, 1.54, 23.54], [-4.02, -0.34, 25.21], [-6.01, -7.43, 25.54], [-10.0, -3.21, 7.94], [-4.0, -9.93, 7.26], [-4.0, -11.36, 9.39], [-10.0, -1.52, 9.56], [-10.0, -2.86, 11.53], [-4.0, -9.85, 11.47], [0.0, 0.0, 13.5], [-10.0, -1.55, 13.5], [-10.0, -2.84, 15.5], [-4.0, -9.83, 15.5], [0.0, 0.0, 17.5], [-10.0, -1.55, 17.5], [-10.0, -2.84, 19.5], [-4.0, -9.83, 19.5], [-8.0, 5.67, 21.47], [-9.99, -1.55, 21.5], [-9.98, -2.83, 23.51], [-4.0, -9.79, 23.47], [-8.0, 5.39, 25.08], [-10.0, -1.63, 25.53], [-4.02, -11.02, 48.74], [-3.41, -8.27, 48.47], [-0.41, 0.26, 46.04], [-3.03, -8.16, 45.78], [-10.86, -4.79, 42.99], [-9.45, -1.8, 42.66], [-10.45, -4.65, 40.27], [-9.87, -1.95, 39.94], [-3.92, -11.02, 37.22], [-3.34, -8.32, 36.9], [-0.34, 0.21, 34.5], [-2.93, -8.18, 34.18], [-10.92, -4.94, 31.32], [-9.39, -1.95, 31.27], [-10.47, -4.77, 28.56], [-9.78, -2.04, 28.37], [-6.02, -7.23, 48.74], [-5.41, -4.48, 48.47], [-6.41, -7.32, 46.04], [-5.03, -4.37, 45.78], [-4.86, -6.69, 42.99], [-3.45, -3.69, 42.66], [-4.45, -6.54, 40.27], [-3.87, -3.85, 39.94], [-5.92, -7.23, 37.22], [-5.33, -4.53, 36.9], [-6.34, -7.38, 34.5], [-4.92, -4.39, 34.18], [-4.76, -6.66, 31.32], [-3.5, -4.14, 30.93], [-4.48, -6.94, 28.64], [-3.8, -3.62, 28.26], [-6.02, 2.25, 48.74], [-9.41, -6.38, 48.47], [-6.41, 2.16, 46.04], [-9.03, -6.26, 45.78], [-4.86, 2.79, 42.99], [-7.45, -5.59, 42.66], [-4.45, 2.94, 40.27], [-7.87, -5.75, 39.94], [-5.92, 2.25, 37.22], [-9.33, -6.43, 36.9], [-6.34, 2.1, 34.5], [-8.92, -6.28, 34.18], [-4.78, 2.86, 31.42], [-7.34, -5.5, 31.0], [-4.38, 3.06, 28.69], [-7.92, -5.66, 28.38], [-2.02, -5.34, 48.74], [-1.41, -2.58, 48.47], [-2.41, -5.43, 46.04], [-1.03, -2.47, 45.78], [-8.86, 0.89, 42.99], [-7.45, 3.89, 42.66], [-8.45, 1.04, 40.27], [-7.87, 3.73, 39.94], [-1.92, -5.34, 37.22], [-1.34, -2.64, 36.9], [-2.34, -5.48, 34.5], [-0.93, -2.49, 34.18], [-8.97, 0.69, 31.6], [-7.4, 3.71, 31.06], [-8.19, 0.85, 28.1], [-7.8, 3.63, 28.27], [-4.02, -1.54, 48.74], [-3.41, 1.21, 48.47], [-4.41, -1.64, 46.04], [-3.03, 1.32, 45.78], [-2.86, -1.0, 42.99], [-5.45, -9.38, 42.66], [-2.45, -0.86, 40.27], [-5.87, -9.54, 39.94], [-3.92, -1.54, 37.22], [-3.34, 1.16, 36.9], [-4.34, -1.69, 34.5], [-2.93, 1.3, 34.18], [-2.76, -0.84, 31.41], [-5.51, -9.77, 30.94], [-2.54, -1.27, 28.77], [-5.81, -9.26, 28.1], [-8.02, -3.44, 48.74], [-7.41, -0.69, 48.47], [-8.41, -3.53, 46.04], [-7.03, -0.58, 45.78], [-6.86, -2.9, 42.99], [-5.45, 0.1, 42.66], [-6.45, -2.75, 40.27], [-5.87, -0.06, 39.94], [-7.92, -3.44, 37.22], [-7.33, -0.74, 36.9], [-8.34, -3.58, 34.5], [-6.92, -0.59, 34.18], [-6.74, -2.82, 31.46], [-5.38, 0.19, 31.08], [-6.35, -2.64, 28.78], [-5.55, -0.02, 28.36]], "relaxed_positions_A": [[-6.0, -3.21, 7.94], [-8.0, -4.24, 7.26], [-8.0, -5.67, 9.39], [-6.0, -1.52, 9.56], [-6.0, -2.86, 11.53], [-8.0, -4.16, 11.47], [-8.0, -5.69, 13.5], [-6.0, -1.55, 13.5], [-6.0, -2.84, 15.5], [-8.0, -4.14, 15.5], [-8.0, -5.69, 17.5], [-6.0, -1.55, 17.5], [-6.0, -2.84, 19.5], [-8.0, -4.14, 19.5], [-8.01, -5.68, 21.51], [-6.01, -1.55, 21.49], [-6.03, -2.81, 23.51], [-8.0, -4.14, 23.55], [-7.98, -5.94, 25.3], [-6.04, -1.7, 25.56], [-6.0, 2.47, 7.94], [-8.0, 1.45, 7.26], [-8.0, 0.02, 9.39], [-6.0, 4.16, 9.56], [-6.0, 2.83, 11.53], [-8.0, 1.53, 11.47], [-8.0, 0.0, 13.5], [-6.0, 4.14, 13.5], [-6.0, 2.84, 15.5], [-8.0, 1.55, 15.5], [-8.0, 0.0, 17.5], [-6.0, 4.14, 17.5], [-6.0, 2.84, 19.5], [-8.0, 1.55, 19.5], [-7.99, 0.02, 21.53], [-6.0, 4.12, 21.5], [-6.0, 2.86, 23.54], [-7.99, 1.54, 23.57], [-7.99, -0.1, 25.51], [-6.01, 4.0, 25.59], [-2.0, -3.21, 7.94], [-4.0, -4.24, 7.26], [-4.0, -5.67, 9.39], [-2.0, -1.52, 9.56], [-2.0, -2.86, 11.53], [-4.0, -4.16, 11.47], [-4.0, -5.69, 13.5], [-2.0, -1.55, 13.5], [-2.0, -2.84, 15.5], [-4.0, -4.14, 15.5], [-4.0, -5.69, 17.5], [-2.0, -1.55, 17.5], [-2.0, -2.84, 19.5], [-4.0, -4.14, 19.5], [-3.99, -5.68, 21.52], [-2.0, -1.56, 21.5], [-1.98, -2.84, 23.53], [-4.01, -4.11, 23.54], [-4.03, -5.94, 25.26], [-1.96, -1.7, 25.59], [-6.0, -8.9, 7.94], [-4.0, 1.45, 7.26], [-4.0, 0.02, 9.39], [-6.0, -7.21, 9.56], [-6.0, -8.55, 11.53], [-4.0, 1.53, 11.47], [-4.0, 0.0, 13.5], [-6.0, -7.24, 13.5], [-6.0, -8.53, 15.5], [-4.0, 1.55, 15.5], [-4.0, 0.0, 17.5], [-6.0, -7.24, 17.5], [-6.0, -8.53, 19.5], [-4.0, 1.55, 19.5], [-4.0, -0.0, 21.5], [-6.0, -7.23, 21.49], [-6.01, -8.52, 23.49], [-4.0, 1.55, 23.54], [-4.01, -0.35, 25.19], [-6.0, -7.42, 25.56], [-10.0, -3.21, 7.94], [-4.0, -9.93, 7.26], [-4.0, -11.36, 9.39], [-10.0, -1.52, 9.56], [-10.0, -2.86, 11.53], [-4.0, -9.85, 11.47], [0.0, 0.0, 13.5], [-10.0, -1.55, 13.5], [-10.0, -2.84, 15.5], [-4.0, -9.83, 15.5], [0.0, 0.0, 17.5], [-10.0, -1.55, 17.5], [-10.0, -2.84, 19.5], [-4.0, -9.83, 19.5], [-7.99, 5.67, 21.48], [-9.99, -1.55, 21.5], [-9.98, -2.82, 23.51], [-3.99, -9.78, 23.47], [-7.98, 5.4, 25.09], [-9.99, -1.64, 25.55], [-4.05, -11.05, 48.69], [-3.44, -8.3, 48.42], [-0.44, 0.23, 45.99], [-3.06, -8.19, 45.73], [-10.89, -4.82, 42.94], [-9.48, -1.83, 42.61], [-10.48, -4.68, 40.22], [-9.9, -1.98, 39.9], [-3.95, -11.05, 37.17], [-3.36, -8.35, 36.85], [-0.37, 0.18, 34.45], [-2.95, -8.21, 34.13], [-10.95, -4.96, 31.3], [-9.38, -1.94, 31.28], [-10.49, -4.78, 28.55], [-9.78, -2.03, 28.38], [-6.05, -7.26, 48.69], [-5.44, -4.51, 48.42], [-6.44, -7.35, 45.99], [-5.06, -4.4, 45.73], [-4.89, -6.72, 42.94], [-3.48, -3.72, 42.61], [-4.48, -6.57, 40.22], [-3.9, -3.88, 39.9], [-5.95, -7.26, 37.17], [-5.36, -4.56, 36.85], [-6.37, -7.4, 34.45], [-4.95, -4.41, 34.13], [-4.76, -6.64, 31.31], [-3.47, -4.13, 30.95], [-4.47, -6.91, 28.63], [-3.77, -3.6, 28.26], [-6.05, 2.22, 48.69], [-9.44, -6.4, 48.42], [-6.44, 2.13, 45.99], [-9.06, -6.29, 45.73], [-4.89, 2.76, 42.94], [-7.48, -5.62, 42.61], [-4.48, 2.91, 40.22], [-7.9, -5.77, 39.9], [-5.95, 2.22, 37.17], [-9.36, -6.46, 36.85], [-6.37, 2.08, 34.45], [-8.95, -6.31, 34.13], [-4.79, 2.87, 31.4], [-7.34, -5.51, 30.98], [-4.37, 3.07, 28.67], [-7.93, -5.62, 28.37], [-2.05, -5.36, 48.69], [-1.44, -2.61, 48.42], [-2.44, -5.46, 45.99], [-1.06, -2.5, 45.73], [-8.89, 0.87, 42.94], [-7.48, 3.86, 42.61], [-8.48, 1.01, 40.22], [-7.9, 3.71, 39.9], [-1.95, -5.36, 37.17], [-1.36, -2.66, 36.85], [-2.37, -5.51, 34.45], [-0.95, -2.52, 34.13], [-8.99, 0.68, 31.73], [-7.41, 3.67, 31.04], [-8.21, 0.84, 28.11], [-7.84, 3.63, 28.25], [-4.05, -1.57, 48.69], [-3.44, 1.18, 48.42], [-4.44, -1.66, 45.99], [-3.06, 1.29, 45.73], [-2.89, -1.03, 42.94], [-5.48, -9.41, 42.61], [-2.48, -0.88, 40.22], [-5.9, -9.57, 39.9], [-3.95, -1.57, 37.17], [-3.36, 1.13, 36.85], [-4.37, -1.72, 34.45], [-2.95, 1.27, 34.13], [-2.79, -0.82, 31.42], [-5.51, -9.74, 30.92], [-2.54, -1.25, 28.79], [-5.82, -9.22, 28.05], [-8.05, -3.47, 48.69], [-7.44, -0.72, 48.42], [-8.44, -3.56, 45.99], [-7.06, -0.6, 45.73], [-6.89, -2.93, 42.94], [-5.48, 0.07, 42.61], [-6.48, -2.78, 40.22], [-5.9, -0.09, 39.9], [-7.95, -3.47, 37.17], [-7.36, -0.77, 36.85], [-8.37, -3.61, 34.45], [-6.95, -0.62, 34.13], [-6.73, -2.82, 31.46], [-5.4, 0.19, 31.09], [-6.34, -2.66, 28.78], [-5.56, -0.02, 28.37]], "largest_force_eV_per_A": 0.043}, "run_times": ["structure search with the learned potential PET-MAD and D3 (196 atoms): 364 s on 16 vCPUs (AMD EPYC).", "r²SCAN+rVV10 potentials and edges of a bulk crystal in our DFT code, 2 runs (4 to 8 atoms): 5 to 18 s each on 16 vCPUs (AMD EPYC).", "HSE06 band edges of a bulk crystal in our DFT code, 2 runs (4 to 8 atoms): 7 to 15 s each on 16 vCPUs (AMD EPYC).", "r²SCAN+rVV10 relaxation of a slab in our DFT code, 5 runs (96 to 196 atoms): 83 to 481 s each on 16 vCPUs (AMD EPYC).", "r²SCAN+rVV10 single point of a slab in our DFT code, 5 runs (96 to 196 atoms): 37 to 220 s each on 16 vCPUs (AMD EPYC)."]}